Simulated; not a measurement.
{"series": "Adsorption of EtI on bare oxides", "what_changes": "the oxide", "about": "These values are gathered from the members' own records, and the series may have further members that aren't given here. A pair of members is compared in the methods that have both. The methods disagree on it if two put it in opposite orders, each by more than any stated margin, and it's otherwise too close to tell if one is within that margin. Signs are counted likewise. A percentage is null where the mean size is within the margin. Agreement between methods doesn't show that they're right.", "quantities": [{"quantity": "adsorption energy, in eV", "methods_and_checks": ["Plane-wave PAW DFT, with one adsorbate in a periodic slab's cell. A learned potential proposed the poses, r²SCAN+rVV10 relaxed the best, and the other functionals took its lowest structure, which they relaxed again on metals and left as it was elsewhere, so another form may be lower in them. Each value is for the lowest structure found in which the adsorbate stays whole, counted from the clean slab and the free adsorbate, and is negative for binding. A member that reacted in every start, or in effect in its lowest structure, is missing. Reactions weren't searched for and no barrier was calculated, so a member with no remark on a lower product may be only metastable too. Members can also differ in their cell, as each one's coverage shows, and unlike surfaces in their slab's thickness and in how fully they're ended."], "members": [{"member": "bare Cu₂O(111)", "note": "0.8 per nm²; I bonded to the surface's Cu at 2.45 Å; counted from another form of the clean slab, 0.12 eV below its first in r²SCAN+rVV10; its class is unchecked against measurements", "r²SCAN+rVV10": -1.32, "rev-vdW-DF2": -1.15, "RPBE-D3": -1.27, "HSE06-D3": -1.53, "ωB97M-V": -1.39}, {"member": "bare α-MoO₃(010)", "note": "0.8 per nm²; no bond to the surface; its class is unchecked against measurements", "r²SCAN+rVV10": -0.37, "rev-vdW-DF2": -0.3, "RPBE-D3": -0.32, "HSE06-D3": -0.41, "ωB97M-V": -0.35}, {"member": "bare monoclinic WO₃(001)", "note": "0.9 per nm²; I bonded to the surface's W at 3.23 Å; its class is unchecked against measurements", "r²SCAN+rVV10": -0.83, "rev-vdW-DF2": -0.69, "RPBE-D3": -0.69, "HSE06-D3": -0.91, "ωB97M-V": -0.82}], "agreement": {"margin": 0.05, "all methods": {"on_each_member's_sign": {"agree": 3, "disagree": 0}, "on_each_pair's_order": {"agree": 3, "disagree": 0}}, "rev-vdW-DF2 against r²SCAN+rVV10": {"on_each_member's_sign": {"agree": 3, "disagree": 0}, "on_each_pair's_order": {"agree": 3, "disagree": 0}, "mean_difference": 0.127, "mean_absolute_difference_as_percent_of_the_mean_size": 15.1, "mean_absolute_difference_in_changes_between_members_as_percent_of_their_mean_size": 10.5}, "RPBE-D3 against r²SCAN+rVV10": {"on_each_member's_sign": {"agree": 3, "disagree": 0}, "on_each_pair's_order": {"agree": 3, "disagree": 0}, "mean_difference": 0.08, "mean_absolute_difference_as_percent_of_the_mean_size": 9.5, "mean_absolute_difference_in_changes_between_members_as_percent_of_their_mean_size": 9.5}, "HSE06-D3 against r²SCAN+rVV10": {"on_each_member's_sign": {"agree": 3, "disagree": 0}, "on_each_pair's_order": {"agree": 3, "disagree": 0}, "mean_difference": -0.11, "mean_absolute_difference_as_percent_of_the_mean_size": 13.1, "mean_absolute_difference_in_changes_between_members_as_percent_of_their_mean_size": 17.9}, "ωB97M-V against r²SCAN+rVV10": {"on_each_member's_sign": {"agree": 3, "disagree": 0}, "on_each_pair's_order": {"agree": 3, "disagree": 0}, "mean_difference": -0.0133, "mean_absolute_difference_as_percent_of_the_mean_size": 4.0, "mean_absolute_difference_in_changes_between_members_as_percent_of_their_mean_size": 9.5}}}]}